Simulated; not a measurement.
{"material": "P4₂/nmc ZrO₂(100) on P-3m1 SrMg₂As₂(10-11)", "family": "junctions of semiconductors and insulators", "design": {"substrate": "SrMg2As2", "film": "ZrO2 P4_2/nmc", "fit": 1}, "method": "One abrupt interface between two stoichiometric slabs in vacuum, at 0 K, with the film strained to the substrate. Indices are on the axes of each space group's standard setting. Each crystal was relaxed beforehand in r²SCAN+rVV10 in VASP. The learned potential PET-MAD ranked its faces and endings, and with D3 chose the arrangement, and but for magnetic metals and some other magnets set the film's thinning and inner displacements and each slab's far face, which DFT holds as they are. r²SCAN+rVV10 in our DFT code (PAW, 480 eV, dipole correction) relaxed up to 6 Å on each side of the interface, and the same atoms of each slab alone, for up to three pairs of endings. The values are those of the pair with the highest work of separation less the cost of its two cuts, which is the potential's less what the bare slabs gain in DFT. Band edges are those of the unstrained bulk crystals in HSE06, plus any spin–orbit shift from r²SCAN in VASP, lined up by the atoms' potentials in each slab's middle, and followed to the interface along any field there.", "check_against_measurements": {"summary": "The valence offsets were compared with published measurements on 103 pairs, whatever face was measured, and the conduction offsets on 40, many of them derived from measured gaps. They were 0.91 and 0.93 eV off (root mean square). Half of the valence offsets were within 0.38 eV, but 19 missed by over 1 eV, and the worst by 3.9 eV. Sorted afterwards, those with a face that is said to be made neutral by a partly filled plane, or with a warning of a field, did no better than predicting no change, and those with a gap of over 6 eV were about 1.2 eV off. The work and the dipole are unchecked. About a fifth of the library was added after this comparison: most of its magnets, ordered alloys and semimetals, every crystal of over 24 atoms, and those with Pr, Nd or a noble gas.", "properties": {"valence offset": {"bar": "missed, with a mean error in a change of 0.92 eV, against a bar of 0.35 and 1.76 for predicting no change", "least_change_taken_as_resolved": "0.95 eV"}, "conduction offset": {"bar": "missed, with a mean error in a change of 0.70 eV, against a bar of 0.35 and 1.42 for predicting no change", "least_change_taken_as_resolved": "0.95 eV"}}}, "warnings": ["Nothing tests how far the two crystals would react in time, or whether this interface could be grown. Other faces, endings or oxygen contents can give very different values."], "substrate": {"formula": "SrMg2As2", "space_group": "P-3m1", "lattice_lengths_A": [4.402, 4.402, 7.389], "face": "(10-11)", "cells_in_the_ending": 1, "outer_planes_before_relaxing": "Mg, SrAs at 0.9 Å, As at 1.2 Å, Mg at 2.0 Å", "on_the_relaxed_bare_face": "each element's outermost atom lies at a depth of 0.0 Å for Mg, 0.4 Å for As and 0.7 Å for Sr", "hse06_gap_eV": 1.86, "r2scan_rvv10_gap_without_spin_orbit_coupling_eV": 1.7, "spin_orbit_coupling_included": true, "bare_ionisation_energy_eV": 4.01, "bare_electron_affinity_eV": 2.15}, "film": {"formula": "ZrO2", "space_group": "P4_2/nmc", "lattice_lengths_A": [3.596, 3.596, 5.201], "face": "(100)", "cells_in_the_ending": 1, "outer_planes_before_relaxing": "ZrO₂, ZrO₂ at 1.8 Å", "on_the_relaxed_bare_face": "each element's outermost atom lies at a depth of 0.0 Å for O and 0.4 Å for Zr", "note": "The lattice lengths are the unstrained crystal's, and the bare levels the strained film's.", "hse06_gap_eV": 5.69, "r2scan_rvv10_gap_without_spin_orbit_coupling_eV": 4.58, "spin_orbit_coupling_included": true, "bare_ionisation_energy_eV": 7.59, "bare_electron_affinity_eV": 1.89}, "fit": "4 cells of ZrO₂(100) on 2 of SrMg₂As₂(10-11), with [02-1] along [2-1-1-3], in 73.2 Å² and 192 atoms; the film is strained by +2.3% and −4.3% in the plane and +2.2% along its normal", "values": {"valence_offset_eV": -3.71, "conduction_offset_eV": 0.13, "work_of_separation_J_per_m2": 0.98, "shortest_distance_across_A": 1.94, "interface_dipole_eV": -0.13, "alignment": "between types I and II, as the two conduction edges are nearly level"}, "standard_errors": {}, "definitions": {"valence_offset_eV": "The film's valence edge less the substrate's.", "conduction_offset_eV": "The film's conduction edge less the substrate's.", "work_of_separation_J_per_m2": "The energy to part the interface into two relaxed slabs, with the film still strained.", "shortest_distance_across_A": "The shortest distance between an atom of the substrate and one of the film.", "interface_dipole_eV": "How far joining raises the film's levels against the substrate's, from where a common vacuum level puts them."}, "search": ["the learned potential PET-MAD, with D3's dispersion, relaxed 32 placings, and has a work of separation of 1.06 J/m² for this one", "SrMg₂As₂ ends, before relaxing and in one cell of its face, in Mg, SrAs at 0.9 Å, As at 1.2 Å, Mg at 2.0 Å", "ZrO₂ ends, before relaxing and in one cell of its face, in ZrO₂, ZrO₂ at 1.8 Å"], "other_endings": [], "bonding": "shortest distance across 1.94 Å (O–Mg, the film's atom first); contacts within 1.17 times their covalent radii and 0.7 Å of both atoms' shortest: O–Mg 4.1 per nm² at 1.94–2.03 Å, Zr–As 4.1 per nm² at 2.92–3.36 Å, O–Sr 2.7 per nm² at 2.93–2.95 Å, Zr–Sr 2.7 per nm² at 3.52–3.53 Å", "structure": {"cell_A": [[2.201, 8.314, 0.0], [-8.804, 0.0, 0.0], [0.0, 0.0, 53.76]], "symbols": "Mg As Sr As Mg Mg As Sr As Mg Mg As Sr As Mg Mg As Sr As Mg Mg As Sr As Mg Mg As Sr As Mg Mg As Sr As Mg Mg As Sr As Mg Mg As Sr As Mg Mg As Sr As Mg Mg As Sr As Mg Mg As Sr As Mg Zr O O Zr O O Zr O O Zr O O Zr O O Zr O O Zr O O Zr O O Zr O O Zr O O Zr O O Zr O O Zr O O Zr O O Zr O O Zr O O Zr O O Zr O O Zr O O Zr O O Zr O O Zr O O Zr O O Zr O O Zr O O Zr O O Zr O O Zr O O Zr O O Zr O O Zr O O Zr O O Zr O O Zr O O Zr O O Zr O O Zr O O Zr O O Zr O O Zr O O Zr O O Zr O O Zr O O Zr O O", "substrate_atoms": 60, "positions_from_the_learned_potential_A": [[-2.2, 4.29, 7.37], [-4.4, 5.59, 7.78], [-2.2, 7.93, 8.04], [-2.2, 1.86, 8.28], [-4.4, 3.1, 9.12], [-4.4, 6.01, 10.42], [-2.2, 7.33, 11.17], [-2.2, 1.33, 11.44], [-4.4, 3.62, 11.71], [-2.2, 4.93, 12.43], [-2.2, 7.78, 13.82], [-2.2, 0.76, 14.58], [-4.4, 3.07, 14.82], [-2.2, 5.38, 15.06], [-4.4, 6.68, 15.82], [-2.2, 1.21, 17.21], [-4.4, 2.51, 17.97], [-2.2, 4.82, 18.21], [-4.4, 7.12, 18.45], [-4.4, 0.11, 19.21], [-4.4, 2.96, 20.6], [-2.2, 4.26, 21.26], [-4.42, 6.55, 21.64], [-4.42, 0.58, 21.84], [-2.14, 1.8, 22.6], [-2.14, 4.71, 23.79], [-4.34, 5.84, 24.84], [-2.44, 8.27, 24.94], [-1.92, 2.31, 25.14], [-4.24, 3.28, 25.7], [-6.6, 4.29, 7.37], [-0.0, 5.59, 7.78], [-6.6, 7.93, 8.04], [-6.6, 1.86, 8.28], [-0.0, 3.1, 9.12], [-0.0, 6.01, 10.42], [-6.6, 7.33, 11.17], [-6.6, 1.33, 11.44], [-0.0, 3.62, 11.71], [-6.6, 4.93, 12.43], [-6.6, 7.78, 13.82], [-6.6, 0.76, 14.58], [-0.0, 3.07, 14.82], [-6.6, 5.38, 15.06], [0.0, 6.68, 15.82], [-6.6, 1.21, 17.21], [0.0, 2.51, 17.97], [-6.6, 4.82, 18.21], [-0.0, 7.12, 18.45], [0.0, 0.11, 19.21], [-0.0, 2.96, 20.6], [-6.62, 4.3, 21.34], [0.01, 6.6, 21.57], [0.04, 0.54, 21.84], [-6.62, 1.92, 22.62], [-6.72, 4.72, 24.06], [-0.1, 6.23, 24.64], [-6.56, 8.12, 25.16], [-6.63, 2.38, 25.21], [-0.79, 4.43, 26.3], [-1.26, 7.8, 46.0], [-2.8, 1.45, 46.39], [0.94, 7.79, 46.32], [-3.69, 2.56, 44.76], [-4.33, 0.58, 44.5], [-0.44, 6.8, 44.42], [-0.89, 7.29, 42.43], [-2.33, 0.84, 42.48], [1.53, 7.08, 42.61], [-3.31, 2.11, 40.73], [-4.03, 0.2, 40.73], [-0.19, 6.47, 40.73], [-0.83, 7.24, 38.89], [-2.31, 0.83, 38.89], [1.56, 7.03, 38.89], [-3.31, 2.11, 37.05], [-4.03, 0.2, 37.05], [-0.19, 6.47, 37.05], [-0.83, 7.24, 35.21], [-2.31, 0.83, 35.21], [1.56, 7.03, 35.21], [-3.31, 2.11, 33.38], [-4.03, 0.2, 33.38], [-0.19, 6.47, 33.38], [-0.89, 7.31, 31.68], [-2.35, 0.85, 31.61], [1.52, 7.04, 31.52], [-3.65, 2.51, 29.42], [-4.31, 0.48, 29.65], [-0.36, 6.74, 29.71], [-1.13, 7.68, 28.12], [-2.78, 1.31, 27.89], [1.12, 7.72, 27.73], [-4.01, 5.72, 46.0], [-3.35, 7.69, 46.39], [-1.81, 5.71, 46.32], [-6.44, 0.48, 44.76], [-4.88, 6.81, 44.5], [-3.19, 4.72, 44.42], [-3.64, 5.21, 42.43], [-2.88, 7.07, 42.48], [-1.22, 5.0, 42.61], [-6.06, 0.03, 40.73], [-4.58, 6.44, 40.73], [-2.94, 4.39, 40.73], [-3.58, 5.16, 38.89], [-2.86, 7.06, 38.89], [-1.2, 4.96, 38.89], [-6.06, 0.03, 37.05], [-4.58, 6.44, 37.05], [-2.94, 4.39, 37.05], [-3.58, 5.16, 35.21], [-2.86, 7.06, 35.21], [-1.2, 4.96, 35.21], [-6.06, 0.03, 33.38], [-4.58, 6.44, 33.38], [-2.94, 4.39, 33.38], [-3.64, 5.21, 31.65], [-2.9, 7.08, 31.59], [-1.25, 5.01, 31.51], [-6.37, 0.42, 29.47], [-4.81, 6.8, 29.46], [-3.2, 4.69, 29.65], [-3.95, 5.68, 27.91], [-3.11, 7.62, 27.56], [-1.65, 5.49, 27.79], [-0.71, 1.56, 46.0], [-0.05, 3.53, 46.39], [-7.31, 1.55, 46.32], [-0.94, 4.64, 44.76], [-1.58, 2.66, 44.5], [0.11, 0.56, 44.42], [-0.34, 1.06, 42.43], [0.42, 2.92, 42.48], [-6.72, 0.84, 42.61], [-0.56, 4.19, 40.73], [-1.28, 2.28, 40.73], [-8.44, 0.23, 40.73], [-0.28, 1.0, 38.89], [0.44, 2.9, 38.89], [-6.7, 0.8, 38.89], [-0.56, 4.19, 37.05], [-1.28, 2.28, 37.05], [-8.44, 0.23, 37.05], [-0.28, 1.0, 35.21], [0.44, 2.9, 35.21], [-6.7, 0.8, 35.21], [-0.56, 4.19, 33.38], [-1.28, 2.28, 33.38], [-8.44, 0.23, 33.38], [-0.35, 1.06, 31.68], [0.41, 2.94, 31.57], [-6.73, 0.87, 31.48], [-0.85, 4.55, 29.52], [-1.54, 2.62, 29.64], [0.05, 0.46, 29.76], [-0.68, 1.48, 28.13], [0.03, 3.45, 27.75], [-7.32, 1.36, 27.95], [-6.76, 3.64, 46.0], [-6.1, 5.61, 46.39], [-4.56, 3.63, 46.32], [-6.99, 6.72, 44.76], [1.17, 4.73, 44.5], [-5.94, 2.64, 44.42], [-6.4, 3.13, 42.43], [-5.63, 5.0, 42.48], [-3.97, 2.92, 42.61], [-6.61, 6.26, 40.73], [-7.33, 4.36, 40.73], [-5.69, 2.31, 40.73], [-6.33, 3.08, 38.89], [-5.61, 4.98, 38.89], [-3.95, 2.88, 38.89], [-6.61, 6.26, 37.05], [-7.33, 4.36, 37.05], [-5.69, 2.31, 37.05], [-6.33, 3.08, 35.21], [-5.61, 4.98, 35.21], [-3.95, 2.88, 35.21], [-6.61, 6.26, 33.38], [-7.33, 4.36, 33.38], [-5.69, 2.31, 33.38], [-6.39, 3.16, 31.65], [-5.63, 5.02, 31.55], [-3.97, 2.92, 31.5], [-6.9, 6.62, 29.39], [1.21, 4.66, 29.59], [-5.84, 2.63, 29.65], [-6.67, 3.49, 27.96], [-6.04, 5.47, 27.75], [-4.38, 3.52, 27.69]], "relaxed_positions_A": [[-2.2, 4.29, 7.37], [-4.4, 5.59, 7.78], [-2.2, 7.93, 8.04], [-2.2, 1.86, 8.28], [-4.4, 3.1, 9.12], [-4.4, 6.01, 10.42], [-2.2, 7.33, 11.17], [-2.2, 1.33, 11.44], [-4.4, 3.62, 11.71], [-2.2, 4.93, 12.43], [-2.2, 7.78, 13.82], [-2.2, 0.76, 14.58], [-4.4, 3.07, 14.82], [-2.2, 5.38, 15.06], [-4.4, 6.68, 15.82], [-2.2, 1.21, 17.21], [-4.4, 2.51, 17.97], [-2.2, 4.82, 18.21], [-4.4, 7.12, 18.45], [-4.4, 0.11, 19.21], [-4.4, 2.96, 20.6], [-2.2, 4.25, 21.28], [-4.41, 6.55, 21.61], [-4.42, 0.58, 21.85], [-2.14, 1.82, 22.59], [-2.13, 4.73, 23.82], [-4.33, 5.85, 24.91], [-2.4, 8.3, 24.91], [-1.93, 2.3, 25.15], [-4.23, 3.29, 25.72], [-6.6, 4.29, 7.37], [-0.0, 5.59, 7.78], [-6.6, 7.93, 8.04], [-6.6, 1.86, 8.28], [-0.0, 3.1, 9.12], [-0.0, 6.01, 10.42], [-6.6, 7.33, 11.17], [-6.6, 1.33, 11.44], [-0.0, 3.62, 11.71], [-6.6, 4.93, 12.43], [-6.6, 7.78, 13.82], [-6.6, 0.76, 14.58], [0.0, 3.07, 14.82], [-6.6, 5.38, 15.06], [0.0, 6.68, 15.82], [-6.6, 1.21, 17.21], [0.0, 2.51, 17.97], [-6.6, 4.82, 18.21], [0.0, 7.12, 18.45], [0.0, 0.11, 19.21], [0.0, 2.96, 20.6], [-6.61, 4.3, 21.38], [0.01, 6.6, 21.57], [0.05, 0.54, 21.85], [-6.61, 1.94, 22.62], [-6.71, 4.73, 24.09], [-0.09, 6.24, 24.69], [-6.55, 8.17, 25.1], [-6.61, 2.39, 25.24], [-0.79, 4.4, 26.32], [-1.31, 7.82, 46.03], [-2.85, 1.48, 46.42], [0.89, 7.82, 46.34], [-3.74, 2.59, 44.78], [-4.38, 0.6, 44.52], [-0.49, 6.82, 44.44], [-0.94, 7.32, 42.45], [-2.38, 0.87, 42.5], [1.48, 7.1, 42.64], [-3.36, 2.13, 40.75], [-4.08, 0.23, 40.75], [-0.24, 6.49, 40.75], [-0.88, 7.27, 38.91], [-2.36, 0.85, 38.91], [1.51, 7.06, 38.91], [-3.36, 2.13, 37.07], [-4.08, 0.23, 37.08], [-0.24, 6.49, 37.07], [-0.88, 7.27, 35.24], [-2.36, 0.85, 35.24], [1.51, 7.06, 35.24], [-3.36, 2.13, 33.4], [-4.08, 0.23, 33.4], [-0.24, 6.49, 33.4], [-0.94, 7.33, 31.68], [-2.38, 0.86, 31.65], [1.49, 7.05, 31.55], [-3.65, 2.48, 29.44], [-4.29, 0.44, 29.72], [-0.37, 6.7, 29.74], [-1.13, 7.65, 28.14], [-2.78, 1.29, 27.93], [1.11, 7.68, 27.78], [-4.06, 5.74, 46.03], [-3.4, 7.71, 46.42], [-1.86, 5.74, 46.34], [-6.49, 0.51, 44.78], [-4.93, 6.84, 44.52], [-3.24, 4.74, 44.44], [-3.69, 5.24, 42.45], [-2.93, 7.1, 42.5], [-1.27, 5.02, 42.64], [-6.11, 0.06, 40.75], [-4.63, 6.47, 40.75], [-2.99, 4.42, 40.75], [-3.63, 5.19, 38.91], [-2.91, 7.09, 38.91], [-1.25, 4.98, 38.91], [-6.11, 0.06, 37.07], [-4.63, 6.47, 37.08], [-2.99, 4.42, 37.07], [-3.63, 5.19, 35.24], [-2.91, 7.09, 35.24], [-1.25, 4.98, 35.24], [-6.11, 0.06, 33.4], [-4.63, 6.47, 33.4], [-2.99, 4.42, 33.4], [-3.67, 5.21, 31.64], [-2.94, 7.08, 31.63], [-1.28, 5.01, 31.54], [-6.36, 0.38, 29.49], [-4.81, 6.76, 29.54], [-3.19, 4.65, 29.67], [-3.96, 5.66, 27.93], [-3.14, 7.6, 27.66], [-1.65, 5.47, 27.82], [-0.76, 1.59, 46.03], [-0.1, 3.56, 46.42], [-7.36, 1.58, 46.34], [-0.99, 4.67, 44.78], [-1.63, 2.68, 44.52], [0.06, 0.59, 44.44], [-0.39, 1.08, 42.45], [0.37, 2.94, 42.5], [-6.77, 0.87, 42.64], [-0.61, 4.21, 40.75], [-1.33, 2.31, 40.75], [-8.49, 0.26, 40.75], [-0.33, 1.03, 38.91], [0.39, 2.93, 38.91], [-6.75, 0.83, 38.91], [-0.61, 4.21, 37.07], [-1.33, 2.31, 37.08], [-8.49, 0.26, 37.07], [-0.33, 1.03, 35.24], [0.39, 2.93, 35.24], [-6.75, 0.83, 35.24], [-0.61, 4.21, 33.4], [-1.33, 2.31, 33.4], [-8.49, 0.26, 33.4], [-0.39, 1.07, 31.68], [0.38, 2.94, 31.62], [-6.75, 0.87, 31.51], [-0.86, 4.52, 29.54], [-1.53, 2.57, 29.7], [0.06, 0.42, 29.78], [-0.69, 1.44, 28.16], [0.02, 3.42, 27.79], [-7.32, 1.33, 27.99], [-6.81, 3.67, 46.03], [-6.15, 5.64, 46.42], [-4.61, 3.66, 46.34], [-7.04, 6.75, 44.78], [1.12, 4.76, 44.52], [-5.99, 2.67, 44.44], [-6.45, 3.16, 42.45], [-5.68, 5.02, 42.5], [-4.02, 2.95, 42.64], [-6.66, 6.29, 40.75], [-7.38, 4.39, 40.75], [-5.74, 2.34, 40.75], [-6.38, 3.11, 38.91], [-5.66, 5.01, 38.91], [-4.0, 2.9, 38.91], [-6.66, 6.29, 37.07], [-7.38, 4.39, 37.08], [-5.74, 2.34, 37.07], [-6.38, 3.11, 35.24], [-5.66, 5.01, 35.24], [-4.0, 2.9, 35.24], [-6.66, 6.29, 33.4], [-7.38, 4.39, 33.4], [-5.74, 2.34, 33.4], [-6.43, 3.16, 31.64], [-5.66, 5.02, 31.58], [-4.0, 2.92, 31.53], [-6.91, 6.58, 29.43], [1.21, 4.61, 29.65], [-5.84, 2.59, 29.66], [-6.67, 3.45, 27.96], [-6.05, 5.43, 27.81], [-4.39, 3.49, 27.71]], "largest_force_eV_per_A": 0.01}, "run_times": ["structure search with the learned potential PET-MAD and D3 (192 atoms): 533 s on 16 vCPUs (AMD EPYC).", "r²SCAN+rVV10 potentials and edges of a bulk crystal in our DFT code, 2 runs (5 to 6 atoms): 4 to 5 s each on 16 vCPUs (AMD EPYC).", "HSE06 band edges of a bulk crystal in our DFT code, 2 runs (5 to 6 atoms): 6 to 12 s each on 16 vCPUs (AMD EPYC).", "r²SCAN+rVV10 relaxation of a slab in our DFT code, 3 runs (60 to 192 atoms): 24 to 501 s each on 16 vCPUs (AMD EPYC).", "r²SCAN+rVV10 single point of a slab in our DFT code, 3 runs (60 to 192 atoms): 72 to 817 s each on 16 vCPUs (AMD EPYC, Intel Xeon)."]}